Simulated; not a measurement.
{"subject": "Segregation of Ca to the Σ3 (112)[1-10] symmetric tilt boundary of Mo (bcc)", "series": ["Guests at the Σ3 (112)[1-10] symmetric tilt boundary of Mo (bcc), in which the guest changes", "Ca at the grain boundaries of Mo (bcc), in which the boundary changes", "Ca at the Σ3 (112)[1-10] symmetric tilt boundary of bcc metals, in which the host changes"], "method": "Plane-wave PAW r²SCAN, at a cutoff of 450 eV, with no spin–orbit coupling, zero-point energy or entropy. The periodic cell has 120 sites and one guest for every 0.73 nm² of the boundary, 8.9 Å from its images. Its size is fixed, and its second boundary, whose atoms are held, is 12.9 Å away. The learned potential PET-MAD proposed forms at the boundary from 18 starts. r²SCAN relaxed 3 of those forms, mostly the likeliest to be lowest. The perfect crystal, in a cell of 128 sites, was searched likewise. The starts had the guest both on sites and in holes, and an atom that it replaces goes to the perfect crystal. A guest beside a vacancy wasn't tried, and a large one may lie lower there. Relaxations ran to 0.015 eV/Å, looser than the program's default, on 6 k-points with a Gaussian smearing of 0.25 eV. Each energy is a single point on 30 k-points, at a smearing of 0.15 eV, with a search for lower electronic states, extrapolated to no smearing. In those the program solves a few k-points and interpolates to the rest, which isn't its default, and the search's trials take a coarser mesh. The other cells' meshes are about as dense. The other methods are such single points on r²SCAN's lowest structures, scaled to their own volume of Mo: PBEsol (300 eV, lengths × 0.9932) and RPBE (300 eV, lengths × 1.008). Neighbours are an element's atoms up to 1.25 times as far as its nearest. A segregation energy is a form's energy less that of the guest's lowest form in the perfect crystal, so a negative one means that the boundary binds it. Whether the guest would dissolve or precipitate isn't tested.", "known_errors": "In our tests on 14 cases in metals, twice the area moved the lowest segregation energy by 0.04 eV on average (6% of the mean size, and at most 0.20 eV), and the change in the work of separation by 0.05 eV on average (5% of the mean size, and at most 0.39 eV). Harder searches on other potentials found a form over 0.05 eV lower, in the bulk or at the boundary, in none of 40 random cases, and on the faces in 1 of 40.", "lab_check": "This sort missed its lab check, of segregation energies in metals. Differences between guests' enthalpies in one metal were off by 0.43 eV, or 139% of their measured size. The median of three of our higher-energy boundaries stood for a polycrystal. Ours is the lowest site's energy at 0 K, while a measurement is made hot, and averages over many sites.", "clean_boundary": {"method": "r²SCAN", "crystal": "bcc", "sigma": 3, "disorientation_deg": 60.0, "energy_J_m2": 0.627, "excess_volume_A": 0.07, "work_of_separation_J_m2": 5.64, "roomiest_hole_radius_A": 1.95, "roomiest_hole_radius_in_the_bulk_A": 1.76, "repeat_in_coincidence_cells": 1, "found_by": "A search of 3,682 trials on interatomic potentials, ranked by the learned PET-MAD, varied the grains' slide, the boundary's number of atoms and its repeat, at the crystal's composition. r²SCAN relaxed the lowest candidates, and this is the lowest of those that ended soundly, or the simplest that ties with it."}, "in_the_perfect_crystal": [{"form": "in place of Mo", "r²SCAN": {"site_without_the_guest": {"neighbours": "14 Mo at a mean 2.91 Å", "Voronoi_volume_A3": 15.6}, "guest_to_neighbours_A": {"Mo": [2.81, 2.81, 2.81, 2.81, 2.81, 2.81, 2.81, 2.81, 3.17, 3.17, 3.17, 3.17, 3.17, 3.17]}, "guest_Voronoi_volume_A3": 16.8, "largest_move_of_the_host_A": 0.08, "guest_Bader_charge_e": 1.05}}], "at_the_boundary": [{"form": "in place of Mo, 1.4 Å from the plane", "such_places_per_nm2": 16.45, "r²SCAN": {"site_without_the_guest": {"neighbours": "13 Mo at a mean 2.89 Å", "Voronoi_volume_A3": 15.9}, "guest_to_neighbours_A": {"Mo": [2.74, 2.8, 2.82, 2.82, 2.88, 2.88, 2.89, 2.89, 3.13, 3.13, 3.18, 3.22, 3.22]}, "guest_Voronoi_volume_A3": 17.4, "largest_move_of_the_host_A": 0.15, "guest_Bader_charge_e": 1.07, "segregation_energy_eV": -0.2}}, {"form": "in place of Mo, on the plane (the roomiest site)", "such_places_per_nm2": 8.22, "r²SCAN": {"site_without_the_guest": {"neighbours": "14 Mo at a mean 2.94 Å", "Voronoi_volume_A3": 16.2}, "guest_to_neighbours_A": {"Mo": [2.83, 2.83, 2.83, 2.86, 2.86, 2.86, 2.86, 2.87, 3.18, 3.18, 3.18, 3.18, 3.23, 3.23]}, "guest_Voronoi_volume_A3": 17.5, "largest_move_of_the_host_A": 0.14, "guest_Bader_charge_e": 1.08, "segregation_energy_eV": -0.15}}, {"form": "in place of Mo, 2.6 Å from the plane (the tightest site)", "such_places_per_nm2": 16.45, "r²SCAN": {"site_without_the_guest": {"neighbours": "14 Mo at a mean 2.91 Å", "Voronoi_volume_A3": 15.6}, "guest_to_neighbours_A": {"Mo": [2.79, 2.79, 2.8, 2.81, 2.82, 2.83, 2.84, 2.85, 3.16, 3.16, 3.17, 3.17, 3.19, 3.2]}, "guest_Voronoi_volume_A3": 16.9, "largest_move_of_the_host_A": 0.11, "guest_Bader_charge_e": 1.05, "segregation_energy_eV": 0.13}}], "lowest_form": {"segregation_energy_eV": {"r²SCAN": -0.2, "PBEsol": -0.12, "RPBE": -0.16}, "agreement": "The methods agree on the sign. In r²SCAN, PBEsol and RPBE the boundary binds the guest. They span 0.08 eV, or 40% of the largest."}, "cohesion": {"method": "The cell is parted at the weakest cut that was found for the clean boundary (others may be as weak) by 13 Å of vacuum, with a dipole correction, and relaxed. The change in the work of separation is the guest's energy on the faces less that in its lowest form at the boundary (Rice and Wang's measure), so a positive one strengthens it and a negative one embrittles it. This is ideal brittle parting, with no plasticity, and it matters only as far as the guest gathers there. r²SCAN relaxed 3 of the potential's forms on the faces.", "lab_check": "This sort passed its lab check, of the sign of a guest's effect on cohesion in metals. Most of those measurements are loose, and the size of the change is unchecked.", "with_the_guest_in_its_lowest_form_on_or_just_under_either_face": {"form": "added, 1.9 Å beyond the outermost plane of a face", "r²SCAN": {"guest_to_neighbours_A": {"Mo": [3.07, 3.07, 3.18, 3.39, 3.54, 3.54]}, "largest_move_of_the_host_A": 0.06, "guest_Bader_charge_e": 1.23, "change_in_work_function_eV": -1.08, "segregation_energy_eV": -4.17}, "change_in_work_of_separation_eV_per_guest": {"r²SCAN": -3.97, "PBEsol": -3.9, "RPBE": -3.75}, "at_this_coverage": {"r²SCAN": {"J_m2": -0.87, "percent_of_the_clean_work": -15.5}}, "agreement": "The methods agree on the sign. In r²SCAN, PBEsol and RPBE it lowers the work of separation of the boundary. They span 0.22 eV, or 6% of the largest."}, "with_the_guest_left_where_that_cut_finds_it": {"form": "in place of Mo, 0.9 Å beyond the outermost plane of a face", "r²SCAN": {"site_without_the_guest": {"neighbours": "8 Mo at a mean 2.80 Å"}, "guest_off_that_site_A": 0.87, "guest_to_neighbours_A": {"Mo": [3.02, 3.1, 3.2, 3.2, 3.3, 3.4, 3.4, 3.72]}, "largest_move_of_the_host_A": 0.21, "guest_Bader_charge_e": 1.25, "change_in_work_function_eV": -0.65, "segregation_energy_eV": -3.73}, "change_in_work_of_separation_eV_per_guest": {"r²SCAN": -3.53, "PBEsol": -3.53, "RPBE": -3.37}, "at_this_coverage": {"r²SCAN": {"J_m2": -0.78, "percent_of_the_clean_work": -13.7}}, "agreement": "The methods agree on the sign. In r²SCAN, PBEsol and RPBE it lowers the work of this parting, which isn't the easiest. They span 0.16 eV, or 5% of the largest."}}, "structure": {"about": "The lowest form at the boundary, relaxed in r²SCAN, in Å, from the guest outwards. The boundary is normal to z.", "cell": [[8.912, 0.0, 0.0], [4.456, 8.186, 0.0], [0.0, 0.0, 25.87]], "atoms": "Ca 0.00 0.00 0.00; Mo 0.00 -0.11 2.73; Mo 0.00 2.80 -0.11; Mo -2.29 0.86 -1.40; Mo 2.29 0.86 -1.40; Mo 0.00 -2.87 -0.11; Mo 0.00 -0.99 -2.70; Mo 2.35 -1.04 1.32; Mo -2.35 -1.04 1.32; Mo 2.26 1.74 1.28; Mo -2.27 1.74 1.28; Mo 0.00 1.75 -2.65; Mo -2.22 -1.90 -1.36; Mo 2.22 -1.90 -1.36; Mo 0.00 2.61 2.61; Mo 0.00 -2.79 2.61; Mo 2.23 3.56 -1.37; Mo -2.23 3.56 -1.38; Mo -4.46 -0.05 -0.11; Mo -2.23 -0.06 -3.94; Mo 2.22 -3.73 1.28; Mo 2.24 -0.06 -3.94; Mo -2.23 -3.73 1.28; Mo 0.00 -3.71 -2.65; Mo 2.24 0.81 3.90; Mo -2.24 0.81 3.90; Mo 2.24 -1.94 3.90; Mo -2.24 -1.94 3.90; Mo -4.46 -0.10 2.64; Mo 4.46 2.70 -0.10; Mo 0.00 -0.99 5.16; Mo -2.21 2.67 -3.95; Mo 2.22 2.67 -3.95; Mo -4.46 -2.80 -0.13; Mo -4.45 -0.99 -2.66; Mo 0.01 0.85 -5.23; Mo -2.23 -2.80 -3.94; Mo 2.24 -2.80 -3.94; Mo 0.00 1.74 5.18; Mo 4.46 1.75 -2.64; Mo 0.01 -1.88 -5.21; Mo -2.23 3.54 3.89; Mo 2.23 3.54 3.89; Mo 4.45 2.63 2.62; Mo -4.46 -2.85 2.64; Mo 0.01 3.56 -5.22; Mo -4.45 -3.69 -2.67; Mo 0.00 -3.73 5.17; Mo -2.23 -0.09 6.45; Mo 2.23 -0.09 6.45; Mo -4.45 -1.00 5.18; Mo 4.46 0.84 -5.22; Mo -2.22 -0.98 -6.51; Mo 2.23 -0.98 -6.51; Mo 4.46 1.73 5.17; Mo -2.22 1.74 -6.51; Mo 2.23 1.74 -6.51; Mo -4.45 -1.89 -5.23; Mo -2.23 2.64 6.45; Mo 2.23 2.64 6.45; Mo -2.22 -2.81 6.45; Mo 2.23 -2.81 6.45; Mo 4.46 3.56 -5.21; Mo 0.00 0.82 7.74; Mo -4.45 -3.74 5.18; Mo 0.01 -0.08 -7.78; Mo -2.22 -3.71 -6.51; Mo 2.23 -3.71 -6.51; Mo 0.00 -1.91 7.75; Mo 0.01 2.65 -7.79; Mo 0.01 -2.81 -7.79; Mo 0.00 3.55 7.74; Mo 4.46 0.82 7.74; Mo -4.45 -0.08 -7.79; Mo -4.45 -1.91 7.74; Mo -2.22 -1.00 9.03; Mo 2.23 -1.00 9.03; Mo 4.46 2.65 -7.79; Mo -2.22 0.84 -9.07; Mo 2.24 0.84 -9.07; Mo -4.45 -2.81 -7.79; Mo -2.22 1.73 9.03; Mo 2.23 1.73 9.03; Mo -2.22 -1.88 -9.07; Mo 2.24 -1.88 -9.07; Mo 4.46 3.55 7.74; Mo -2.22 3.57 -9.07; Mo 2.24 3.57 -9.07; Mo -2.22 -3.73 9.03; Mo 2.23 -3.73 9.03; Mo 0.01 -0.09 10.30; Mo 0.01 -0.99 -10.32; Mo 0.01 1.74 -10.32; Mo 0.01 2.64 10.30; Mo 0.01 -2.82 10.30; Mo 0.01 -3.72 -10.32; Mo -4.45 -0.09 10.30; Mo -4.45 -0.99 -10.32; Mo 4.46 1.74 -10.32; Mo 4.46 2.64 10.30; Mo -4.45 -2.82 10.30; Mo -2.22 0.84 11.59; Mo 2.24 0.84 11.59; Mo -4.45 -3.72 -10.32; Mo -2.22 -0.06 -11.68; Mo 2.24 -0.06 -11.68; Mo -2.22 -1.89 11.59; Mo 2.23 -1.89 11.59; Mo -2.22 2.67 -11.68; Mo 2.24 2.67 -11.68; Mo -2.22 -2.79 -11.68; Mo 2.24 -2.79 -11.68; Mo -2.22 3.57 11.58; Mo 2.24 3.57 11.59; Mo 0.01 -0.99 12.83; Mo 0.01 1.74 12.83; Mo 0.01 -3.72 12.83; Mo -4.45 -0.99 12.83; Mo 4.46 1.74 12.83; Mo -4.45 -3.72 12.83"}, "run_times": ["relaxations with the learned potential PET-MAD, which propose the guest's sites, 3 runs (120 to 128 atoms): 80 to 141 s each on 16 vCPUs (AMD EPYC, Intel Xeon).", "r²SCAN relaxation, 9 runs (120 to 129 atoms): 177 to 659 s each on 8 vCPUs (AMD EPYC, AMD EPYC 9755, Intel Xeon).", "r²SCAN single point, with a search for lower electronic states, in the DFT code, 6 runs (120 to 128 atoms): 340 to 1,609 s each on 16 vCPUs (AMD EPYC, Intel Xeon).", "PBEsol stresses of the perfect crystal, for its lattice, in the DFT code (1 atoms): 5 s on 16 vCPUs (AMD EPYC).", "PBEsol single point, with a search for lower electronic states, in the DFT code, 3 runs (120 to 128 atoms): 144 to 208 s each on 16 vCPUs (AMD EPYC).", "RPBE stresses of the perfect crystal, for its lattice, in the DFT code (1 atoms): 4 s on 16 vCPUs (AMD EPYC).", "RPBE single point, with a search for lower electronic states, in the DFT code, 3 runs (120 to 128 atoms): 100 to 302 s each on 16 vCPUs (AMD EPYC, Intel Xeon).", "PBEsol single point, with a search for lower electronic states, in the DFT code, 3 runs (120 to 121 atoms): 20 to 29 s each on one H100.", "RPBE single point, with a search for lower electronic states, in the DFT code, 3 runs (120 to 121 atoms): 21 to 31 s each on one H100.", "r²SCAN relaxation, in which at least one calculation stopped for want of memory, 5 runs: 344 to 1,704 s each on 8 vCPUs (AMD EPYC, AMD EPYC 9755).", "r²SCAN relaxation (120 atoms): 177 s on 16 vCPUs (AMD EPYC).", "r²SCAN relaxation, 4 runs (120 to 121 atoms): 19 to 29 s each on one H100.", "r²SCAN single point, with a search for lower electronic states, in the DFT code (120 atoms): 69 s on one H200.", "r²SCAN single point, with a search for lower electronic states, in the DFT code, 2 runs (120 to 121 atoms): 81 to 112 s each on one H100.", "PBEsol single point, with a search for lower electronic states, in the DFT code (120 atoms): 33 s on one H200.", "RPBE single point, with a search for lower electronic states, in the DFT code (120 atoms): 29 s on one H200."]}